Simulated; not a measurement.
{"formula": "Ti2Pd2In", "space_group": "P4_2/mnm", "property": "orbital make-up of the electronic states", "method": {"name": "r²SCAN, with Löwdin's projections of the states", "program": "our DFT code", "known_error": "In our tests on 61 crystals, our DFT code and VASP agreed within 0.05 eV on a centre and 1 point on a share nine times in ten, but another choice of orbitals often changes a share by 10 to 60% of itself, and typically moves a centre by 0.1 eV, or by 0.3 for an early metal's d and 0.7 for a metal's p."}, "notes": ["Our DFT code projects the states on free atoms' orbitals, made orthogonal by Löwdin's method, and our own script averages over energy, so counts and shares are approximate.", "A shell's centre is the mean energy of the middle 80% of its filled states, over all its element's atoms, and its marks are the means around their 10% and 90% points. Its count includes its share of the bonds, so a formally empty shell has one too.", "Energies are from the Fermi level, and states are counted down to −12 eV, or −17 for Ti 3d, In 5s and In 5p. A shell may have gaps between its marks, so its centre is a mean and needn't be a level. Weight in a distant band can pull a mark far out, and the centre too.", "Densities of states are of both spins, and are converged to about 5%, except beside narrow peaks and in dips. Those at the Fermi level are averaged over about 0.1 eV, so beside a steep edge they take in its tail.", "The rest of the states lies in shells that aren't named, such as most elements' outer s, or in no orbital, as between the atoms. Most metals' empty p shells aren't projected on, so their neighbours' counts and shares take in part of that weight.", "These states are calculated without spin–orbit coupling, which would split In 5p."], "caution": "The crystal's structure or ground state is in some doubt; see the notes after the results.", "values": {"filled_shells": {"Ti 3d": {"electrons_per_atom": 2.8, "centre_eV": -1.88, "lower_mark_eV": -4.9, "upper_mark_eV": -0.2}, "Pd 4d": {"electrons_per_atom": 9.2, "centre_eV": -3.96, "lower_mark_eV": -5.1, "upper_mark_eV": -2.5}, "In 5s": {"electrons_per_atom": 1.2, "centre_eV": -6.04, "lower_mark_eV": -8.1, "upper_mark_eV": -1.9}, "In 5p": {"electrons_per_atom": 2.5, "centre_eV": -2.9, "lower_mark_eV": -6.0, "upper_mark_eV": -0.5}}, "states_at_the_fermi_level_per_eV_per_atom": 0.67, "mean_states_per_eV_per_atom_in_ranges_from_the_fermi_level": {"−1.5 to 0 eV": 0.68, "−0.3 to 0 eV": 0.83, "0 to 0.3 eV": 0.73, "0 to 1.5 eV": 1.21}, "shares_at_the_fermi_level_percent": {"Ti 3d": 67, "In 5p": 10, "Pd 4d": 9, "In 5s": 1, "the rest": 14}, "states_at_the_fermi_level_per_eV_per_atom_of_its_element": {"Ti 3d": 1.13, "Pd 4d": 0.15, "In 5s": 0.022, "In 5p": 0.33}}, "structure": {"cell": {"a": 7.245, "c": 6.453}, "sites": [["Ti", "4f", 0.1496, 0.1496, 0], ["Ti", "4g", 0.3162, 0.6838, 0], ["Pd", "8j", 0.3688, 0.3688, 0.2191], ["In", "4d", 0, 0.5, 0.25]], "relaxed_in": "r²SCAN", "starting_structure": "a guess, made by putting other elements into another crystal's structure, and relaxing or resizing it with learned potentials"}, "ground_state": {"method": "r²SCAN", "program": "our DFT code", "energy_above_hull_meV_per_atom": 0, "magnetic_order": "none"}, "notes_on_the_results": {"notes": ["Within 1.5 eV of the Fermi level the density of states, per eV and atom and averaged over about 0.1 eV, is highest (2.15) at +1.25 eV. Within 1.5 eV of the Fermi level it is lowest (0.48) at −1.45 eV.", "The remaining notes are on the crystal's structure and ground state.", "Learned potentials relaxed some other structures of this formula and put them higher, and DFT didn't calculate them, so one may still be lower."]}, "run_times": {"this_property": ["Our DFT code, r²SCAN single point with density of states (20 atoms, 150 k-points, 810-point k-mesh for the density of states): 29 s on 16 vCPUs (AMD EPYC)."]}}